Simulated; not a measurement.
{"material": "Fm-3m HfO₂(111) on C222₁ Y₃TaO₇(110)", "family": "junctions of semiconductors and insulators", "design": {"substrate": "Y3TaO7", "film": "HfO2 Fm-3m", "fit": 1}, "method": "One abrupt interface between two stoichiometric slabs in vacuum, at 0 K, with the film strained to the substrate. Indices are on the axes of each space group's standard setting. Each crystal was relaxed beforehand in r²SCAN+rVV10 in VASP. The learned potential PET-MAD ranked its faces and endings, and with D3 chose the arrangement, and but for magnetic metals and some other magnets set the film's thinning and inner displacements and each slab's far face, which DFT holds as they are. r²SCAN+rVV10 in our DFT code (PAW, 480 eV, dipole correction) relaxed up to 6 Å on each side of the interface, and the same atoms of each slab alone, for up to three pairs of endings. The values are those of the pair with the highest work of separation less the cost of its two cuts, which is the potential's less what the bare slabs gain in DFT. Band edges are those of the unstrained bulk crystals in HSE06, plus any spin–orbit shift from r²SCAN in VASP, lined up by the atoms' potentials in each slab's middle, and followed to the interface along any field there.", "check_against_measurements": {"summary": "The valence offsets were compared with published measurements on 103 pairs, whatever face was measured, and the conduction offsets on 40, many of them derived from measured gaps. They were 0.91 and 0.93 eV off (root mean square). Half of the valence offsets were within 0.38 eV, but 19 missed by over 1 eV, and the worst by 3.9 eV. Sorted afterwards, those with a face that is said to be made neutral by a partly filled plane, or with a warning of a field, did no better than predicting no change, and those with a gap of over 6 eV were about 1.2 eV off. The work and the dipole are unchecked. About a fifth of the library was added after this comparison: most of its magnets, ordered alloys and semimetals, every crystal of over 24 atoms, and those with Pr, Nd or a noble gas.", "properties": {"valence offset": {"bar": "missed, with a mean error in a change of 0.92 eV, against a bar of 0.35 and 1.76 for predicting no change", "least_change_taken_as_resolved": "0.95 eV"}, "conduction offset": {"bar": "missed, with a mean error in a change of 0.70 eV, against a bar of 0.35 and 1.42 for predicting no change", "least_change_taken_as_resolved": "0.95 eV"}}}, "known_limit": "Our DFT code often warns that a k-mesh, which is shifted off Γ, lacks the crystal's symmetry. For 107 bulk crystals with that warning, the HSE06 gaps were within 0.1 eV of VASP's. Its effect on the slabs is untested.", "warnings": ["Nothing tests how far the two crystals would react in time, or whether this interface could be grown. Other faces, endings or oxygen contents can give very different values."], "caution": "Some of these results are doubtful; see the notes after them.", "substrate": {"formula": "Y3TaO7", "space_group": "C222_1", "lattice_lengths_A": [7.451, 10.467, 7.424], "face": "(110)", "cells_in_the_ending": 1, "outer_planes_before_relaxing": "O₃, Y₂ at 0.9 Å, Y₂ at 1.2 Å, O₃ at 1.9 Å (the cut goes through a plane of O₄, and leaves it partly filled, with O₃)", "on_the_relaxed_bare_face": "each element's outermost atom lies at a depth of 0.0 Å for O, 0.7 Å for Y and 4.0 Å for Ta", "hse06_gap_eV": 5.07, "r2scan_rvv10_gap_without_spin_orbit_coupling_eV": 4.06, "spin_orbit_coupling_included": true, "bare_ionisation_energy_eV": 7.09, "bare_electron_affinity_eV": 2.03}, "film": {"formula": "HfO2", "space_group": "Fm-3m", "lattice_lengths_A": [5.038, 5.038, 5.038], "face": "(111)", "cells_in_the_ending": 1, "outer_planes_before_relaxing": "O, Hf at 0.7 Å, O at 1.5 Å, O at 2.9 Å", "on_the_relaxed_bare_face": "each element's outermost atom lies at a depth of 0.0 Å for O and 0.9 Å for Hf", "note": "The lattice lengths are the unstrained crystal's, and the bare levels the strained film's.", "hse06_gap_eV": 5.43, "r2scan_rvv10_gap_without_spin_orbit_coupling_eV": 4.29, "spin_orbit_coupling_included": true, "bare_ionisation_energy_eV": 7.53, "bare_electron_affinity_eV": 2.1}, "fit": "4 cells of HfO₂(111) on 1 of Y₃TaO₇(110), with [1-21] along [1-10], in 47.7 Å² and 150 atoms; the film is strained by +4.2% and +4.1% in the plane and −4.3% along its normal", "values": {"valence_offset_eV": 0.17, "conduction_offset_eV": 0.54, "work_of_separation_J_per_m2": 3.42, "shortest_distance_across_A": 2.02, "interface_dipole_eV": 0.6, "alignment": "staggered (type II), with the lower conduction edge in Y₃TaO₇ and the higher valence edge in HfO₂"}, "standard_errors": {}, "definitions": {"valence_offset_eV": "The film's valence edge less the substrate's.", "conduction_offset_eV": "The film's conduction edge less the substrate's.", "work_of_separation_J_per_m2": "The energy to part the interface into two relaxed slabs, with the film still strained.", "shortest_distance_across_A": "The shortest distance between an atom of the substrate and one of the film.", "interface_dipole_eV": "How far joining raises the film's levels against the substrate's, from where a common vacuum level puts them."}, "search": ["the learned potential PET-MAD, with D3's dispersion, relaxed 32 placings of 2 pairs of endings, and has a work of separation of 3.43 J/m² for this one", "Y₃TaO₇ ends, before relaxing and in one cell of its face, in O₃, Y₂ at 0.9 Å, Y₂ at 1.2 Å, O₃ at 1.9 Å (the cut goes through a plane of O₄, and leaves it partly filled, with O₃)", "HfO₂ ends, before relaxing and in one cell of its face, in O, Hf at 0.7 Å, O at 1.5 Å, O at 2.9 Å"], "other_endings": ["in the same DFT with Y₃TaO₇ ending in O, O₃ at 1.5 Å, Y₂Ta₂ at 1.9 Å, O₃ at 2.3 Å (the cut goes through a plane of O₂, and leaves it partly filled, with O), which ranks 0.78 J/m² behind: valence offset +0.11 eV, conduction offset +0.48 eV, dipole −0.20 eV and work of separation 2.64 J/m², with a bare ionisation energy of 7.84 eV for Y₃TaO₇ and O–Ta nearest across (its joined cell's furthest atom, of O, moved 1.96 Å; less sure, for a rearranged joined cell)"], "bonding": "shortest distance across 2.02 Å (Hf–O, the film's atom first); contacts within 1.17 times their covalent radii and 0.7 Å of both atoms' shortest: Hf–O 6.3 per nm² at 2.02–2.10 Å, O–Y 12.6 per nm² at 2.29–2.50 Å", "structure": {"cell_A": [[6.424, 0.0, 0.0], [0.0, 7.424, 0.0], [0.0, 0.0, 50.4]], "symbols": "O O O O Ta Y Y Ta O O O O O O O Y Y Y Y O O O O O O O Ta Y Y Ta O O O O O O O Y Y Y Y O O O O O O O Ta Y Y Ta O O O O O O O Y Y Y Y O O O O Hf O O Hf O O Hf O O Hf O O Hf O O Hf O O Hf O O Hf O O Hf O O Hf O O Hf O O Hf O O Hf O O Hf O O Hf O O Hf O O Hf O O Hf O O Hf O O Hf O O Hf O O Hf O O Hf O O Hf O O Hf O O Hf O O Hf O O Hf O", "substrate_atoms": 66, "positions_from_the_learned_potential_A": [[3.73, 2.91, 6.61], [6.21, 7.15, 7.77], [3.83, 5.58, 7.88], [6.27, 4.0, 7.78], [4.36, 3.65, 8.08], [0.97, 1.96, 8.22], [1.39, 5.59, 8.22], [4.41, 7.37, 8.41], [2.57, 0.38, 8.05], [5.03, 1.82, 8.75], [2.39, 3.6, 8.83], [4.41, 7.16, 10.25], [4.54, 3.87, 10.28], [1.07, 1.75, 10.35], [1.11, 5.65, 10.4], [5.36, 1.85, 11.07], [2.41, 3.73, 11.07], [2.11, 7.42, 11.53], [5.49, 5.47, 11.48], [3.31, 1.87, 12.1], [3.4, 5.57, 12.15], [6.32, 0.19, 12.35], [6.19, 3.4, 12.45], [1.99, 7.24, 13.85], [5.91, 5.57, 13.93], [1.94, 4.02, 14.0], [0.06, 3.71, 14.34], [3.05, 1.91, 14.34], [3.49, 5.62, 14.35], [0.05, 0.0, 14.35], [4.6, 0.31, 14.69], [0.63, 1.86, 14.75], [4.55, 3.52, 14.84], [0.35, 7.12, 16.23], [0.22, 3.9, 16.33], [3.14, 1.86, 16.54], [3.22, 5.57, 16.59], [1.03, 1.8, 17.17], [4.43, 3.71, 17.22], [4.21, 0.0, 17.54], [1.19, 5.51, 17.59], [5.42, 1.86, 18.16], [5.5, 5.57, 18.22], [2.0, 0.19, 18.42], [1.87, 3.4, 18.52], [4.09, 7.22, 19.92], [1.62, 5.57, 20.02], [4.05, 3.99, 20.03], [2.17, 3.7, 20.42], [5.16, 1.91, 20.39], [5.6, 5.59, 20.41], [2.17, 7.42, 20.43], [0.28, 0.29, 20.75], [2.77, 1.85, 20.84], [0.24, 3.51, 20.87], [2.39, 7.18, 22.34], [2.33, 3.89, 22.4], [5.32, 1.84, 22.59], [5.31, 5.58, 22.62], [3.24, 1.85, 23.28], [0.03, 3.69, 23.38], [6.4, 0.02, 23.47], [3.28, 5.54, 23.64], [1.24, 1.83, 24.32], [1.09, 5.57, 24.2], [4.22, 0.15, 24.46], [2.22, 0.0, 43.79], [4.37, 7.42, 43.08], [3.3, 1.86, 42.41], [4.36, 0.0, 41.01], [3.3, 1.86, 40.33], [2.22, 0.0, 39.67], [3.29, 1.86, 38.19], [2.22, 0.0, 37.53], [4.37, 0.0, 36.87], [2.22, 0.0, 35.4], [4.36, 0.0, 34.75], [3.29, 1.86, 34.09], [4.36, 0.0, 32.62], [3.29, 1.86, 31.97], [2.22, 0.0, 31.31], [3.14, 1.87, 29.79], [2.16, 0.06, 29.14], [4.43, 0.01, 28.64], [2.45, 0.48, 27.01], [4.37, 7.3, 26.46], [4.2, 3.54, 24.46], [2.22, 3.72, 43.79], [4.37, 3.71, 43.08], [3.3, 5.57, 42.41], [4.36, 3.71, 41.01], [3.3, 5.57, 40.33], [2.22, 3.71, 39.67], [3.29, 5.57, 38.19], [2.22, 3.72, 37.53], [4.37, 3.72, 36.87], [2.22, 3.71, 35.4], [4.36, 3.72, 34.75], [3.29, 5.57, 34.09], [4.36, 3.71, 32.62], [3.29, 5.57, 31.97], [2.22, 3.72, 31.31], [3.27, 5.55, 29.82], [2.24, 3.78, 29.18], [4.45, 3.69, 28.64], [2.38, 3.33, 27.04], [4.36, 3.81, 26.46], [3.14, 5.57, 25.94], [5.44, 1.86, 43.79], [1.16, 1.85, 43.08], [0.08, 3.71, 42.41], [1.15, 1.86, 41.01], [0.09, 3.72, 40.33], [5.44, 1.86, 39.67], [0.08, 3.71, 38.19], [5.43, 1.86, 37.53], [1.15, 1.86, 36.87], [5.44, 1.86, 35.4], [1.15, 1.86, 34.75], [0.08, 3.72, 34.09], [1.15, 1.86, 32.62], [0.08, 3.72, 31.97], [5.44, 1.86, 31.31], [0.2, 3.85, 29.85], [5.31, 1.84, 29.17], [0.84, 1.78, 28.5], [5.13, 1.85, 26.89], [0.92, 1.85, 26.4], [0.08, 3.74, 25.84], [5.44, 5.57, 43.79], [1.16, 5.56, 43.08], [0.08, 0.0, 42.41], [1.15, 5.57, 41.01], [0.09, 0.0, 40.33], [5.44, 5.57, 39.67], [0.08, 0.0, 38.19], [5.43, 5.57, 37.53], [1.15, 5.57, 36.87], [5.44, 5.57, 35.4], [1.15, 5.57, 34.75], [0.08, 0.0, 34.09], [1.15, 5.57, 32.62], [0.08, 0.0, 31.97], [5.44, 5.57, 31.31], [0.16, 7.28, 29.88], [5.47, 5.56, 29.24], [1.28, 5.62, 28.31], [5.35, 5.55, 27.1], [1.04, 5.52, 26.25], [0.1, 7.36, 25.88]], "relaxed_positions_A": [[3.73, 2.91, 6.61], [6.21, 7.15, 7.77], [3.83, 5.58, 7.88], [6.27, 4.0, 7.78], [4.36, 3.65, 8.08], [0.97, 1.96, 8.22], [1.39, 5.59, 8.22], [4.41, 7.37, 8.41], [2.57, 0.38, 8.05], [5.03, 1.82, 8.75], [2.39, 3.6, 8.83], [4.41, 7.16, 10.25], [4.54, 3.87, 10.28], [1.07, 1.75, 10.35], [1.11, 5.65, 10.4], [5.36, 1.85, 11.07], [2.41, 3.73, 11.07], [2.11, 7.42, 11.53], [5.49, 5.47, 11.48], [3.31, 1.87, 12.1], [3.4, 5.57, 12.15], [6.32, 0.19, 12.35], [6.19, 3.4, 12.45], [1.99, 7.24, 13.85], [5.91, 5.57, 13.93], [1.94, 4.02, 14.0], [0.06, 3.71, 14.34], [3.05, 1.91, 14.34], [3.49, 5.62, 14.35], [0.05, 0.0, 14.35], [4.6, 0.31, 14.69], [0.63, 1.86, 14.75], [4.55, 3.52, 14.84], [0.35, 7.12, 16.23], [0.22, 3.9, 16.33], [3.14, 1.86, 16.54], [3.22, 5.57, 16.59], [1.03, 1.8, 17.17], [4.43, 3.71, 17.22], [4.21, 0.0, 17.54], [1.19, 5.51, 17.59], [5.42, 1.86, 18.16], [5.5, 5.57, 18.22], [2.0, 0.19, 18.42], [1.87, 3.4, 18.52], [4.09, 7.22, 19.93], [1.62, 5.57, 20.02], [4.05, 4.0, 20.05], [2.16, 3.7, 20.42], [5.15, 1.91, 20.38], [5.6, 5.59, 20.41], [2.16, 7.43, 20.42], [0.27, 0.29, 20.75], [2.77, 1.85, 20.83], [0.23, 3.51, 20.88], [2.38, 7.18, 22.35], [2.33, 3.89, 22.41], [5.31, 1.84, 22.59], [5.31, 5.59, 22.61], [3.23, 1.85, 23.27], [0.03, 3.69, 23.36], [6.4, 0.02, 23.45], [3.28, 5.54, 23.63], [1.24, 1.84, 24.32], [1.08, 5.57, 24.21], [4.22, 0.15, 24.46], [2.22, -0.0, 43.78], [4.37, 7.41, 43.06], [3.29, 1.85, 42.39], [4.36, -0.0, 40.99], [3.3, 1.85, 40.31], [2.22, -0.0, 39.66], [3.29, 1.85, 38.17], [2.22, -0.0, 37.52], [4.36, -0.0, 36.86], [2.22, -0.0, 35.39], [4.36, -0.0, 34.73], [3.29, 1.85, 34.08], [4.36, -0.0, 32.61], [3.29, 1.86, 31.95], [2.22, -0.0, 31.29], [3.14, 1.86, 29.78], [2.18, 0.02, 29.13], [4.43, -0.0, 28.65], [2.44, 0.47, 27.02], [4.36, 7.3, 26.46], [4.21, 3.54, 24.46], [2.22, 3.71, 43.78], [4.37, 3.7, 43.06], [3.29, 5.56, 42.39], [4.36, 3.71, 40.99], [3.3, 5.57, 40.31], [2.22, 3.71, 39.66], [3.29, 5.57, 38.17], [2.22, 3.71, 37.52], [4.36, 3.71, 36.86], [2.22, 3.71, 35.39], [4.36, 3.71, 34.73], [3.29, 5.57, 34.08], [4.36, 3.71, 32.61], [3.29, 5.57, 31.95], [2.22, 3.71, 31.29], [3.26, 5.56, 29.81], [2.22, 3.75, 29.16], [4.44, 3.7, 28.64], [2.4, 3.29, 27.04], [4.36, 3.82, 26.45], [3.14, 5.57, 25.95], [5.43, 1.85, 43.78], [1.16, 1.85, 43.06], [0.08, 3.71, 42.39], [1.15, 1.85, 40.99], [0.09, 3.71, 40.31], [5.43, 1.85, 39.66], [0.08, 3.71, 38.17], [5.43, 1.86, 37.52], [1.15, 1.85, 36.86], [5.43, 1.85, 35.39], [1.15, 1.86, 34.73], [0.08, 3.71, 34.08], [1.15, 1.85, 32.61], [0.08, 3.71, 31.95], [5.43, 1.85, 31.29], [0.19, 3.84, 29.85], [5.31, 1.84, 29.15], [0.84, 1.81, 28.5], [5.11, 1.85, 26.9], [0.9, 1.85, 26.4], [0.09, 3.74, 25.86], [5.43, 5.57, 43.78], [1.16, 5.56, 43.06], [0.08, -0.0, 42.39], [1.15, 5.56, 40.99], [0.09, -0.0, 40.31], [5.43, 5.56, 39.66], [0.08, -0.0, 38.17], [5.43, 5.57, 37.52], [1.15, 5.57, 36.86], [5.43, 5.57, 35.39], [1.15, 5.57, 34.73], [0.08, -0.0, 34.08], [1.15, 5.57, 32.61], [0.08, -0.0, 31.95], [5.43, 5.57, 31.29], [0.17, 7.29, 29.87], [5.47, 5.56, 29.23], [1.26, 5.59, 28.3], [5.34, 5.55, 27.09], [1.04, 5.53, 26.23], [0.09, 7.37, 25.88]], "largest_force_eV_per_A": 0.054}, "notes_on_the_results": {"warnings": ["Y₃TaO₇'s bare levels, and so the dipole, are those of its partly filled plane, and may be far from a real surface's. So may the line-up, where the crystals hardly bond.", "In the slab of HfO₂, the elements' potentials have shifted from the bulk's by amounts that differ by 0.26 eV, and their mean places its edges.", "The joined cell has rearranged, moving an atom of O in HfO₂ by 2.3 Å, and another search could end elsewhere.", "The crystals have begun to react or mix, and the values include that. These atoms have lost at least half of their shortest bonds to their own crystal, and are bonded to the other: 1 O of HfO₂ (from Hf to Y)."]}, "run_times": ["structure search with the learned potential PET-MAD and D3 (150 atoms): 575 s on 16 vCPUs (Intel Xeon).", "r²SCAN+rVV10 potentials and edges of a bulk crystal in our DFT code, 2 runs (3 to 22 atoms): 7 to 15 s each on 16 vCPUs (AMD EPYC, Intel Xeon).", "HSE06 band edges of a bulk crystal in our DFT code (22 atoms): 13 s on 60 vCPUs (AMD EPYC).", "HSE06 band edges of a bulk crystal in our DFT code (3 atoms): 8 s on 16 vCPUs (Intel Xeon).", "r²SCAN+rVV10 relaxation of a slab in our DFT code, 5 runs (66 to 150 atoms): 51 to 672 s each on 16 vCPUs (AMD EPYC, Intel Xeon).", "r²SCAN+rVV10 single point of a slab in our DFT code, 5 runs (66 to 150 atoms): 34 to 261 s each on 16 vCPUs (AMD EPYC, Intel Xeon)."]}